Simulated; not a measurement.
{"material": "Fm-3m LiF(100) on P6₃mc CdS(10-10)", "family": "junctions of semiconductors and insulators", "design": {"substrate": "CdS", "film": "LiF", "fit": 1}, "method": "One abrupt interface between two stoichiometric slabs in vacuum, at 0 K, with the film strained to the substrate. Indices are on the axes of each space group's standard setting. Each crystal was relaxed beforehand in r²SCAN+rVV10 in VASP. The learned potential PET-MAD ranked its faces and endings, and with D3 chose the arrangement, and but for magnetic metals and some other magnets set the film's thinning and inner displacements and each slab's far face, which DFT holds as they are. r²SCAN+rVV10 in our DFT code (PAW, 480 eV, dipole correction) relaxed up to 6 Å on each side of the interface, and the same atoms of each slab alone, for up to three pairs of endings. The values are those of the pair with the highest work of separation less the cost of its two cuts, which is the potential's less what the bare slabs gain in DFT. Band edges are those of the unstrained bulk crystals in HSE06, plus any spin–orbit shift from r²SCAN in VASP, lined up by the atoms' potentials in each slab's middle, and followed to the interface along any field there.", "check_against_measurements": {"summary": "The valence offsets were compared with published measurements on 103 pairs, whatever face was measured, and the conduction offsets on 40, many of them derived from measured gaps. They were 0.91 and 0.93 eV off (root mean square). Half of the valence offsets were within 0.38 eV, but 19 missed by over 1 eV, and the worst by 3.9 eV. Sorted afterwards, those with a face that is said to be made neutral by a partly filled plane, or with a warning of a field, did no better than predicting no change, and those with a gap of over 6 eV were about 1.2 eV off. The work and the dipole are unchecked. About a fifth of the library was added after this comparison: most of its magnets, ordered alloys and semimetals, every crystal of over 24 atoms, and those with Pr, Nd or a noble gas.", "properties": {"valence offset": {"bar": "missed, with a mean error in a change of 0.92 eV, against a bar of 0.35 and 1.76 for predicting no change", "least_change_taken_as_resolved": "0.95 eV"}, "conduction offset": {"bar": "missed, with a mean error in a change of 0.70 eV, against a bar of 0.35 and 1.42 for predicting no change", "least_change_taken_as_resolved": "0.95 eV"}}}, "known_limit": "Our DFT code often warns that a k-mesh, which is shifted off Γ, lacks the crystal's symmetry. For 107 bulk crystals with that warning, the HSE06 gaps were within 0.1 eV of VASP's. Its effect on the slabs is untested.", "warnings": ["Nothing tests how far the two crystals would react in time, or whether this interface could be grown. Other faces, endings or oxygen contents can give very different values."], "substrate": {"formula": "CdS", "space_group": "P6_3mc", "lattice_lengths_A": [4.149, 4.149, 6.761], "face": "(10-10)", "cells_in_the_ending": 1, "outer_planes_before_relaxing": "CdS, CdS at 1.2 Å", "on_the_relaxed_bare_face": "each element's outermost atom lies at a depth of 0.0 Å for S and 0.8 Å for Cd", "hse06_gap_eV": 2.19, "r2scan_rvv10_gap_without_spin_orbit_coupling_eV": 1.59, "spin_orbit_coupling_included": true, "bare_ionisation_energy_eV": 6.74, "bare_electron_affinity_eV": 4.54}, "film": {"formula": "LiF", "space_group": "Fm-3m", "lattice_lengths_A": [3.966, 3.966, 3.966], "face": "(100)", "cells_in_the_ending": 1, "outer_planes_before_relaxing": "LiF, LiF at 2.0 Å", "on_the_relaxed_bare_face": "each element's outermost atom lies at a depth of 0.0 Å for F and 0.1 Å for Li", "note": "The lattice lengths are the unstrained crystal's, and the bare levels the strained film's.", "hse06_gap_eV": 11.85, "r2scan_rvv10_gap_without_spin_orbit_coupling_eV": 10.43, "spin_orbit_coupling_included": false, "bare_ionisation_energy_eV": 9.3, "bare_electron_affinity_eV": -2.55}, "fit": "10 cells of LiF(100) on 3 of CdS(10-10), with [001] along [1-210], in 84.2 Å² and 252 atoms; the film is strained by +4.6% and +2.3% in the plane and −1.9% along its normal", "values": {"valence_offset_eV": -3.65, "conduction_offset_eV": 6.0, "work_of_separation_J_per_m2": 0.25, "shortest_distance_across_A": 2.43, "interface_dipole_eV": -1.09, "alignment": "straddling (type I), with the lower conduction edge in CdS and the higher valence edge in CdS"}, "standard_errors": {}, "definitions": {"valence_offset_eV": "The film's valence edge less the substrate's.", "conduction_offset_eV": "The film's conduction edge less the substrate's.", "work_of_separation_J_per_m2": "The energy to part the interface into two relaxed slabs, with the film still strained.", "shortest_distance_across_A": "The shortest distance between an atom of the substrate and one of the film.", "interface_dipole_eV": "How far joining raises the film's levels against the substrate's, from where a common vacuum level puts them."}, "search": ["the learned potential PET-MAD, with D3's dispersion, relaxed 32 placings, and has a work of separation of 0.39 J/m² for this one", "CdS ends, before relaxing and in one cell of its face, in CdS, CdS at 1.2 Å", "LiF ends, before relaxing and in one cell of its face, in LiF, LiF at 2.0 Å"], "other_endings": [], "bonding": "shortest distance across 2.43 Å (F–Cd, the film's atom first); contacts within 1.17 times their covalent radii and 0.7 Å of both atoms' shortest: Li–S 2.4 per nm² at 2.52–2.69 Å, Li–Cd 1.2 per nm² at 3.05 Å", "structure": {"cell_A": [[4.149, 0.0, 0.0], [0.0, 20.282, 0.0], [0.0, 0.0, 51.2]], "symbols": "Cd S Cd S Cd S Cd S Cd S Cd S Cd S Cd S Cd S Cd S Cd S Cd S Cd S Cd S Cd S Cd S Cd S Cd S Cd S Cd S Cd S Cd S Cd S Cd S Cd S Cd S Cd S Cd S Cd S Cd S Cd S Cd S Cd S Cd S Cd S Cd S Li F Li F Li F Li F Li F Li F Li F Li F Li F Li F Li F Li F Li F Li F Li F Li F Li F Li F Li F Li F Li F Li F Li F Li F Li F Li F Li F Li F Li F Li F Li F Li F Li F Li F Li F Li F Li F Li F Li F Li F Li F Li F Li F Li F Li F Li F Li F Li F Li F Li F Li F Li F Li F Li F Li F Li F Li F Li F Li F Li F Li F Li F Li F Li F Li F Li F Li F Li F Li F Li F Li F Li F Li F Li F Li F Li F Li F Li F Li F Li F Li F Li F Li F Li F Li F Li F Li F Li F Li F Li F", "substrate_atoms": 72, "positions_from_the_learned_potential_A": [[2.08, 19.83, 7.6], [2.07, 4.02, 6.84], [0.0, 3.36, 8.08], [0.0, 0.77, 8.23], [0.0, 20.23, 10.65], [0.0, 4.18, 10.55], [2.07, 3.38, 11.78], [2.07, 0.84, 11.78], [2.07, 0.0, 14.17], [2.07, 4.22, 14.17], [0.0, 3.38, 15.37], [0.0, 0.84, 15.37], [4.15, 0.0, 17.76], [4.15, 4.22, 17.76], [2.07, 3.38, 18.96], [2.07, 0.84, 18.96], [2.07, 0.0, 21.36], [2.07, 4.22, 21.36], [0.0, 3.34, 22.54], [4.15, 0.81, 22.53], [4.14, 0.08, 24.98], [0.01, 4.18, 24.94], [2.09, 3.26, 26.0], [2.07, 0.81, 26.13], [2.08, 6.3, 7.6], [2.07, 10.78, 6.84], [0.0, 10.13, 8.08], [0.0, 7.54, 8.23], [0.0, 6.71, 10.65], [0.0, 10.94, 10.55], [2.07, 10.14, 11.78], [2.07, 7.6, 11.78], [2.07, 6.76, 14.17], [2.07, 10.98, 14.17], [0.0, 10.14, 15.37], [0.0, 7.6, 15.37], [4.15, 6.76, 17.76], [4.15, 10.98, 17.76], [2.07, 10.14, 18.96], [2.07, 7.6, 18.96], [2.07, 6.76, 21.36], [2.07, 10.98, 21.36], [4.15, 10.15, 22.52], [0.0, 7.61, 22.5], [4.15, 6.7, 24.88], [0.0, 10.95, 24.94], [2.08, 9.72, 25.55], [2.07, 7.37, 26.08], [2.08, 13.07, 7.6], [2.07, 17.54, 6.84], [0.0, 16.89, 8.08], [0.0, 14.3, 8.23], [0.0, 13.47, 10.65], [0.0, 17.7, 10.55], [2.07, 16.9, 11.78], [2.07, 14.36, 11.78], [2.07, 13.52, 14.17], [2.07, 17.74, 14.17], [0.0, 16.9, 15.37], [0.0, 14.36, 15.37], [4.15, 13.52, 17.76], [4.15, 17.74, 17.76], [2.07, 16.9, 18.96], [2.07, 14.36, 18.96], [2.07, 13.52, 21.36], [2.07, 17.74, 21.36], [4.15, 16.96, 22.63], [0.0, 14.39, 22.49], [0.01, 13.58, 24.89], [0.02, 17.73, 25.07], [2.1, 16.59, 25.97], [2.09, 14.14, 26.09], [2.14, 6.22, 44.28], [0.07, 6.22, 44.36], [0.08, 6.23, 42.38], [2.14, 6.22, 42.37], [2.14, 6.22, 40.42], [0.07, 6.22, 40.42], [0.07, 6.22, 38.47], [2.14, 6.22, 38.47], [2.14, 6.22, 36.52], [0.07, 6.22, 36.52], [0.07, 6.22, 34.58], [2.14, 6.22, 34.58], [2.15, 6.22, 32.62], [0.06, 6.2, 32.59], [0.06, 6.21, 30.61], [2.14, 6.16, 30.58], [2.13, 6.42, 28.59], [0.06, 6.23, 28.65], [2.14, 10.28, 44.28], [0.07, 10.28, 44.36], [0.08, 10.29, 42.38], [2.14, 10.28, 42.37], [2.14, 10.28, 40.42], [0.07, 10.28, 40.42], [0.07, 10.28, 38.47], [2.14, 10.28, 38.47], [2.14, 10.28, 36.52], [0.07, 10.28, 36.52], [0.07, 10.28, 34.58], [2.14, 10.28, 34.58], [2.14, 10.29, 32.66], [0.07, 10.29, 32.64], [0.06, 10.29, 30.7], [2.14, 10.3, 30.74], [2.14, 10.29, 28.87], [0.07, 10.27, 28.69], [0.07, 8.25, 44.28], [2.14, 8.25, 44.36], [2.15, 8.26, 42.38], [0.06, 8.25, 42.37], [0.07, 8.25, 40.42], [2.14, 8.25, 40.42], [2.14, 8.25, 38.47], [0.07, 8.25, 38.47], [0.07, 8.25, 36.52], [2.14, 8.25, 36.52], [2.14, 8.25, 34.58], [0.07, 8.25, 34.58], [0.07, 8.24, 32.64], [2.14, 8.22, 32.63], [2.13, 8.25, 30.72], [0.07, 8.25, 30.7], [0.05, 8.28, 28.8], [2.15, 8.35, 28.85], [2.14, 14.34, 44.28], [0.07, 14.34, 44.36], [0.08, 14.34, 42.38], [2.14, 14.34, 42.37], [2.14, 14.34, 40.42], [0.07, 14.34, 40.42], [0.07, 14.34, 38.47], [2.14, 14.34, 38.47], [2.14, 14.34, 36.52], [0.07, 14.34, 36.52], [0.07, 14.34, 34.58], [2.14, 14.34, 34.58], [2.14, 14.33, 32.62], [0.07, 14.35, 32.6], [0.06, 14.34, 30.62], [2.14, 14.38, 30.6], [2.13, 14.17, 28.61], [0.06, 14.36, 28.69], [0.07, 12.31, 44.28], [2.14, 12.31, 44.36], [2.15, 12.31, 42.38], [0.06, 12.31, 42.37], [0.07, 12.31, 40.42], [2.14, 12.31, 40.42], [2.14, 12.31, 38.47], [0.07, 12.31, 38.47], [0.07, 12.31, 36.52], [2.14, 12.31, 36.52], [2.14, 12.31, 34.58], [0.07, 12.31, 34.58], [0.07, 12.32, 32.63], [2.14, 12.34, 32.62], [2.14, 12.31, 30.68], [0.07, 12.31, 30.67], [0.07, 12.28, 28.75], [2.14, 12.22, 28.74], [2.14, 18.39, 44.28], [0.07, 18.39, 44.36], [0.08, 18.4, 42.38], [2.14, 18.39, 42.37], [2.14, 18.39, 40.42], [0.07, 18.39, 40.42], [0.07, 18.39, 38.47], [2.14, 18.39, 38.47], [2.14, 18.39, 36.52], [0.07, 18.39, 36.52], [0.07, 18.39, 34.58], [2.14, 18.39, 34.58], [2.14, 18.37, 32.64], [0.07, 18.38, 32.63], [0.06, 18.39, 30.68], [2.14, 18.31, 30.7], [2.16, 18.49, 28.8], [0.06, 18.42, 28.7], [0.07, 16.36, 44.28], [2.14, 16.37, 44.36], [2.15, 16.37, 42.38], [0.06, 16.36, 42.37], [0.07, 16.37, 40.42], [2.14, 16.37, 40.42], [2.14, 16.37, 38.47], [0.07, 16.37, 38.47], [0.07, 16.37, 36.52], [2.14, 16.37, 36.52], [2.14, 16.37, 34.58], [0.07, 16.37, 34.58], [0.07, 16.35, 32.64], [2.14, 16.34, 32.62], [2.14, 16.35, 30.72], [0.07, 16.37, 30.62], [0.08, 16.41, 28.72], [2.13, 16.57, 28.33], [2.14, 2.17, 44.28], [0.07, 2.17, 44.36], [0.08, 2.17, 42.38], [2.14, 2.17, 42.37], [2.14, 2.17, 40.42], [0.07, 2.17, 40.42], [0.07, 2.17, 38.47], [2.14, 2.17, 38.47], [2.14, 2.17, 36.52], [0.07, 2.17, 36.52], [0.07, 2.17, 34.58], [2.14, 2.17, 34.58], [2.14, 2.18, 32.64], [0.07, 2.19, 32.61], [0.06, 2.17, 30.65], [2.14, 2.23, 30.65], [2.15, 1.96, 28.74], [0.06, 2.13, 28.69], [0.07, 0.14, 44.28], [2.14, 0.14, 44.36], [2.15, 0.14, 42.38], [0.06, 0.14, 42.37], [0.07, 0.14, 40.42], [2.14, 0.14, 40.42], [2.14, 0.14, 38.47], [0.07, 0.14, 38.47], [0.07, 0.14, 36.52], [2.14, 0.14, 36.52], [2.14, 0.14, 34.58], [0.07, 0.14, 34.58], [0.07, 0.14, 32.65], [2.14, 0.14, 32.64], [2.14, 0.13, 30.77], [0.07, 0.14, 30.73], [0.09, 0.12, 28.8], [2.14, 0.08, 28.94], [0.07, 4.2, 44.28], [2.14, 4.2, 44.36], [2.15, 4.2, 42.38], [0.06, 4.19, 42.37], [0.07, 4.2, 40.42], [2.14, 4.2, 40.42], [2.14, 4.2, 38.47], [0.07, 4.2, 38.47], [0.07, 4.2, 36.52], [2.14, 4.2, 36.52], [2.14, 4.2, 34.58], [0.07, 4.2, 34.58], [0.07, 4.2, 32.63], [2.14, 4.2, 32.61], [2.13, 4.19, 30.71], [0.07, 4.19, 30.58], [0.08, 4.17, 28.66], [2.12, 4.04, 28.2]], "relaxed_positions_A": [[2.08, 19.83, 7.6], [2.07, 4.02, 6.84], [0.0, 3.36, 8.08], [0.0, 0.77, 8.23], [0.0, 20.23, 10.65], [0.0, 4.18, 10.55], [2.07, 3.38, 11.78], [2.07, 0.84, 11.78], [2.07, 0.0, 14.17], [2.07, 4.22, 14.17], [0.0, 3.38, 15.37], [0.0, 0.84, 15.37], [4.15, 0.0, 17.76], [4.15, 4.22, 17.76], [2.07, 3.38, 18.96], [2.07, 0.84, 18.96], [2.07, 0.0, 21.36], [2.07, 4.22, 21.36], [0.0, 3.34, 22.53], [4.15, 0.81, 22.53], [4.15, 0.08, 24.98], [0.01, 4.19, 24.94], [2.09, 3.25, 25.97], [2.07, 0.8, 26.14], [2.08, 6.3, 7.6], [2.07, 10.78, 6.84], [0.0, 10.13, 8.08], [0.0, 7.54, 8.23], [0.0, 6.71, 10.65], [0.0, 10.94, 10.55], [2.07, 10.14, 11.78], [2.07, 7.6, 11.78], [2.07, 6.76, 14.17], [2.07, 10.98, 14.17], [0.0, 10.14, 15.37], [0.0, 7.6, 15.37], [4.15, 6.76, 17.76], [4.15, 10.98, 17.76], [2.07, 10.14, 18.96], [2.07, 7.6, 18.96], [2.07, 6.76, 21.36], [2.07, 10.98, 21.36], [4.15, 10.15, 22.5], [-0.0, 7.62, 22.5], [4.15, 6.71, 24.87], [-0.0, 10.95, 24.93], [2.07, 9.72, 25.53], [2.07, 7.37, 26.08], [2.08, 13.07, 7.6], [2.07, 17.54, 6.84], [0.0, 16.89, 8.08], [0.0, 14.3, 8.23], [0.0, 13.47, 10.65], [0.0, 17.7, 10.55], [2.07, 16.9, 11.78], [2.07, 14.36, 11.78], [2.07, 13.52, 14.17], [2.07, 17.74, 14.17], [0.0, 16.9, 15.37], [0.0, 14.36, 15.37], [4.15, 13.52, 17.76], [4.15, 17.74, 17.76], [2.07, 16.9, 18.96], [2.07, 14.36, 18.96], [2.07, 13.52, 21.36], [2.07, 17.74, 21.36], [4.15, 16.95, 22.6], [0.0, 14.39, 22.5], [0.01, 13.56, 24.89], [0.02, 17.74, 25.05], [2.09, 16.59, 25.91], [2.09, 14.15, 26.11], [2.14, 6.22, 44.29], [0.07, 6.22, 44.37], [0.08, 6.23, 42.39], [2.14, 6.22, 42.38], [2.14, 6.22, 40.43], [0.06, 6.22, 40.43], [0.06, 6.22, 38.49], [2.14, 6.22, 38.49], [2.14, 6.22, 36.54], [0.06, 6.22, 36.54], [0.06, 6.22, 34.59], [2.14, 6.22, 34.59], [2.14, 6.21, 32.62], [0.06, 6.2, 32.62], [0.06, 6.21, 30.62], [2.14, 6.16, 30.62], [2.13, 6.4, 28.6], [0.06, 6.23, 28.69], [2.14, 10.28, 44.29], [0.07, 10.28, 44.37], [0.08, 10.28, 42.39], [2.14, 10.28, 42.38], [2.14, 10.28, 40.43], [0.06, 10.28, 40.43], [0.06, 10.28, 38.49], [2.14, 10.28, 38.49], [2.14, 10.28, 36.54], [0.06, 10.28, 36.54], [0.06, 10.28, 34.59], [2.14, 10.28, 34.59], [2.14, 10.29, 32.66], [0.07, 10.28, 32.66], [0.06, 10.28, 30.71], [2.14, 10.3, 30.76], [2.14, 10.29, 28.89], [0.07, 10.27, 28.72], [0.07, 8.25, 44.29], [2.14, 8.25, 44.37], [2.15, 8.25, 42.39], [0.06, 8.25, 42.38], [0.06, 8.25, 40.43], [2.14, 8.25, 40.43], [2.14, 8.25, 38.49], [0.06, 8.25, 38.49], [0.06, 8.25, 36.54], [2.14, 8.25, 36.54], [2.14, 8.25, 34.59], [0.06, 8.25, 34.59], [0.06, 8.24, 32.65], [2.14, 8.22, 32.65], [2.14, 8.25, 30.73], [0.07, 8.24, 30.72], [0.06, 8.28, 28.79], [2.15, 8.35, 28.87], [2.14, 14.33, 44.29], [0.07, 14.33, 44.37], [0.08, 14.34, 42.39], [2.14, 14.33, 42.38], [2.14, 14.33, 40.43], [0.06, 14.33, 40.43], [0.06, 14.33, 38.49], [2.14, 14.33, 38.49], [2.14, 14.33, 36.54], [0.06, 14.33, 36.54], [0.06, 14.33, 34.59], [2.14, 14.33, 34.59], [2.14, 14.34, 32.63], [0.06, 14.34, 32.63], [0.06, 14.34, 30.64], [2.14, 14.37, 30.64], [2.14, 14.2, 28.63], [0.06, 14.35, 28.74], [0.07, 12.31, 44.29], [2.14, 12.31, 44.37], [2.15, 12.31, 42.39], [0.06, 12.3, 42.38], [0.06, 12.31, 40.43], [2.14, 12.31, 40.43], [2.14, 12.31, 38.49], [0.06, 12.31, 38.49], [0.06, 12.31, 36.54], [2.14, 12.31, 36.54], [2.14, 12.31, 34.59], [0.06, 12.31, 34.59], [0.06, 12.32, 32.64], [2.14, 12.33, 32.65], [2.14, 12.32, 30.69], [0.06, 12.31, 30.7], [0.06, 12.29, 28.76], [2.14, 12.23, 28.77], [2.14, 18.39, 44.29], [0.07, 18.39, 44.37], [0.08, 18.4, 42.39], [2.14, 18.39, 42.38], [2.14, 18.39, 40.43], [0.06, 18.39, 40.43], [0.06, 18.39, 38.49], [2.14, 18.39, 38.49], [2.14, 18.39, 36.54], [0.06, 18.39, 36.54], [0.06, 18.39, 34.59], [2.14, 18.39, 34.59], [2.14, 18.37, 32.65], [0.06, 18.38, 32.65], [0.06, 18.39, 30.69], [2.14, 18.33, 30.73], [2.15, 18.47, 28.81], [0.06, 18.41, 28.73], [0.07, 16.36, 44.29], [2.14, 16.36, 44.37], [2.15, 16.37, 42.39], [0.06, 16.36, 42.38], [0.06, 16.36, 40.43], [2.14, 16.36, 40.43], [2.14, 16.36, 38.49], [0.06, 16.36, 38.49], [0.06, 16.36, 36.54], [2.14, 16.36, 36.54], [2.14, 16.36, 34.59], [0.06, 16.36, 34.59], [0.06, 16.35, 32.64], [2.14, 16.35, 32.64], [2.14, 16.35, 30.69], [0.06, 16.37, 30.65], [0.07, 16.39, 28.73], [2.13, 16.53, 28.44], [2.14, 2.16, 44.29], [0.07, 2.16, 44.37], [0.08, 2.17, 42.39], [2.14, 2.16, 42.38], [2.14, 2.16, 40.43], [0.06, 2.16, 40.43], [0.06, 2.16, 38.49], [2.14, 2.16, 38.49], [2.14, 2.16, 36.54], [0.06, 2.16, 36.54], [0.06, 2.16, 34.59], [2.14, 2.16, 34.59], [2.14, 2.18, 32.64], [0.06, 2.19, 32.64], [0.06, 2.16, 30.65], [2.14, 2.22, 30.68], [2.14, 1.97, 28.74], [0.06, 2.12, 28.72], [0.07, 0.14, 44.29], [2.14, 0.14, 44.37], [2.15, 0.14, 42.39], [0.06, 0.13, 42.38], [0.06, 0.14, 40.43], [2.14, 0.14, 40.43], [2.14, 0.14, 38.49], [0.06, 0.14, 38.49], [0.06, 0.14, 36.54], [2.14, 0.14, 36.54], [2.14, 0.14, 34.59], [0.06, 0.14, 34.59], [0.06, 0.14, 32.66], [2.14, 0.14, 32.67], [2.14, 0.12, 30.78], [0.07, 0.13, 30.75], [0.08, 0.11, 28.79], [2.14, 0.07, 28.96], [0.07, 4.19, 44.29], [2.14, 4.19, 44.37], [2.15, 4.2, 42.39], [0.06, 4.19, 42.38], [0.06, 4.19, 40.43], [2.14, 4.19, 40.43], [2.14, 4.19, 38.49], [0.06, 4.19, 38.49], [0.06, 4.19, 36.54], [2.14, 4.19, 36.54], [2.14, 4.19, 34.59], [0.06, 4.19, 34.59], [0.06, 4.2, 32.63], [2.14, 4.2, 32.63], [2.13, 4.19, 30.68], [0.06, 4.19, 30.6], [0.06, 4.17, 28.66], [2.12, 4.04, 28.27]], "largest_force_eV_per_A": 0.047}, "run_times": ["structure search with the learned potential PET-MAD and D3 (252 atoms): 299 s on 16 vCPUs (AMD EPYC).", "r²SCAN+rVV10 potentials and edges of a bulk crystal in our DFT code, 2 runs (2 to 4 atoms): 4 to 5 s each on 16 vCPUs (AMD EPYC, Intel Xeon).", "HSE06 band edges of a bulk crystal in our DFT code, 2 runs (2 to 4 atoms): 4 to 23 s each on 16 vCPUs (AMD EPYC, Intel Xeon).", "r²SCAN+rVV10 relaxation of a slab in our DFT code, 3 runs (72 to 252 atoms): 79 to 1,140 s each on 16 vCPUs (AMD EPYC).", "r²SCAN+rVV10 single point of a slab in our DFT code, 3 runs (72 to 252 atoms): 82 to 512 s each on 16 vCPUs (AMD EPYC)."]}